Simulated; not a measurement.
{"series": "Adsorption of compounds of Mo on β-Si₃N₄(0001) with 6.0 OH and 6.0 NH per nm², beyond DFT", "what_changes": "the ligands", "about": "These values are gathered from the members' own records, and the series may have further members that aren't given here. A pair of members is compared in the methods that have both. The methods disagree on it if two put it in opposite orders, each by more than any stated margin, and it's otherwise too close to tell if one is within that margin. Signs are counted likewise. A percentage is null where the mean size is within the margin. Agreement between methods doesn't show that they're right.", "quantities": [{"quantity": "adsorption energy, in eV", "methods_and_checks": ["Plane-wave PAW DFT, with one adsorbate in a periodic slab's cell. A learned potential proposed the poses, r²SCAN+rVV10 relaxed the best, and the other functionals took its lowest structure, which they relaxed again on metals and left as it was elsewhere, so another form may be lower in them. Each value is for the lowest structure found in which the adsorbate stays whole, counted from the clean slab and the free adsorbate, and is negative for binding. A member that reacted in every start, or in effect in its lowest structure, is missing. Reactions weren't searched for and no barrier was calculated, so a member with no remark on a lower product may be only metastable too. Members can also differ in their cell, as each one's coverage shows, and unlike surfaces in their slab's thickness and in how fully they're ended. The methods beyond DFT are single points on r²SCAN+rVV10's structures. The RPA takes the whole slab and PBEsol's orbitals, and rSE adds renormalised single excitations. A CCSD(T)-corrected value is RPA+rSE's on the slab, or failing that r²SCAN+rVV10's, plus CCSD(T)'s difference from it on a capped cluster."], "members": [{"member": "MoF6", "note": "0.7 per nm²; Mo bonded to the surface's O at 1.89 Å, hydrogen-bonded, with 1 O–H bond of the slab opened; counted from a metastable form of the clean slab; in r²SCAN+rVV10 its class is unchecked against measurements; in RPA+rSE its class is unchecked against measurements", "RPA+rSE": -0.49, "RPA": -0.55, "r²SCAN+rVV10": -0.77, "rev-vdW-DF2": -0.41, "RPBE-D3": -0.1, "HSE06-D3": -0.59, "ωB97M-V": -0.78}, {"member": "Mo(CO)6", "note": "0.7 per nm²; no bond to the surface; counted from a metastable form of the clean slab; in r²SCAN+rVV10 its class is unchecked against measurements; in CCSD(T) its class is unchecked against measurements; a value beyond DFT has a doubt", "CCSD(T)-corrected": -0.6, "RPA+rSE": -0.61, "RPA": -0.52, "r²SCAN+rVV10": -0.65, "rev-vdW-DF2": -0.49, "RPBE-D3": -0.54, "HSE06-D3": -0.67, "ωB97M-V": -0.69}], "agreement": {"margin": 0.05, "all methods": {"on_each_member's_sign": {"agree": 2, "disagree": 0}, "on_each_pair's_order": {"agree": 0, "disagree": 1}}, "RPA against RPA+rSE": {"on_each_member's_sign": {"agree": 2, "disagree": 0}, "on_each_pair's_order": {"agree": 0, "disagree": 0, "too_close_to_tell": 1}, "mean_difference": 0.015, "mean_absolute_difference_as_percent_of_the_mean_size": 13.6, "mean_absolute_difference_in_changes_between_members_as_percent_of_their_mean_size": 125.0}, "r²SCAN+rVV10 against RPA+rSE": {"on_each_member's_sign": {"agree": 2, "disagree": 0}, "on_each_pair's_order": {"agree": 0, "disagree": 1}, "mean_difference": -0.16, "mean_absolute_difference_as_percent_of_the_mean_size": 29.1, "mean_absolute_difference_in_changes_between_members_as_percent_of_their_mean_size": 200.0}, "rev-vdW-DF2 against RPA+rSE": {"on_each_member's_sign": {"agree": 2, "disagree": 0}, "on_each_pair's_order": {"agree": 1, "disagree": 0}, "mean_difference": 0.1, "mean_absolute_difference_as_percent_of_the_mean_size": 18.2, "mean_absolute_difference_in_changes_between_members_as_percent_of_their_mean_size": 33.3}, "RPBE-D3 against RPA+rSE": {"on_each_member's_sign": {"agree": 2, "disagree": 0}, "on_each_pair's_order": {"agree": 1, "disagree": 0}, "mean_difference": 0.23, "mean_absolute_difference_as_percent_of_the_mean_size": 41.8, "mean_absolute_difference_in_changes_between_members_as_percent_of_their_mean_size": 266.7}, "HSE06-D3 against RPA+rSE": {"on_each_member's_sign": {"agree": 2, "disagree": 0}, "on_each_pair's_order": {"agree": 1, "disagree": 0}, "mean_difference": -0.08, "mean_absolute_difference_as_percent_of_the_mean_size": 14.5, "mean_absolute_difference_in_changes_between_members_as_percent_of_their_mean_size": 33.3}, "ωB97M-V against RPA+rSE": {"on_each_member's_sign": {"agree": 2, "disagree": 0}, "on_each_pair's_order": {"agree": 0, "disagree": 1}, "mean_difference": -0.185, "mean_absolute_difference_as_percent_of_the_mean_size": 33.6, "mean_absolute_difference_in_changes_between_members_as_percent_of_their_mean_size": 175.0}}}]}